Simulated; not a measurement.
{"material": "amorphous As₂₇Ga₁₀Ge₆S₃₂.₅Se₂₄.₅", "family": "chalcogenide glasses", "design": {"Ge": 6, "As": 27, "Sb": 0, "Si": 0, "Ga": 10, "chalcogens": {"S": 57, "Se": 43}}, "nominal_atomic_percent": {"As": 27, "Ga": 10, "Ge": 6, "S": 32.49, "Se": 24.51}, "method": "One small cell of this glass, which a learned potential quenched from the melt. r²SCAN-D3 in the DFT code relaxed the atoms without spin, in a cell whose volume the potential had set, and HSE06 was run on the result. A gap lies between a cell's highest filled and lowest empty levels at Γ. The gap without tail states leaves about four orbitals per hundred atoms out of each band. The formation energy is from the elements' crystals, with no correction. The quench is many orders of magnitude faster than any real melt's, and the glass has no hydrogen or pores, so a deposited film may be denser or lighter. This composition may crystallise or unmix when it is really melted. In tests r²SCAN-D3 lowered the potential's resting cells by 20 to 75 meV/atom, so the potential's structures are approximate.", "check_against_measurements": "None of these values has been checked against measurements.", "atoms_in_the_cell": {"As": 22, "Ga": 8, "Ge": 5, "S": 26, "Se": 20}, "shows_crystalline_order": false, "formation_energy_ev_per_atom": -0.229, "r2scan_gap_ev": 0.621, "r2scan_gap_without_tail_states_ev": 1.921, "hse06_gap_ev": 1.067, "hse06_gap_without_tail_states_ev": 2.469, "relaxation": {"converged": true, "steps": 25, "energy_change_ev": -2.79, "largest_force_left_ev_per_angstrom": 0.045}, "structure_from_the_learned_potential": {"cubic_cell_side_angstrom": 13.03, "positions_angstrom": {"As": [[10.535, 8.773, 0.842], [7.97, 5.192, 1.082], [11.339, 1.406, 2.211], [0.443, 10.499, 0.567], [4.702, 4.052, 4.541], [3.072, 7.288, 2.471], [7.785, 6.502, 9.445], [7.518, 4.464, 7.859], [6.439, 0.502, 6.325], [6.525, 0.748, 12.469], [9.703, 3.332, 10.642], [0.37, 2.659, 1.525], [5.43, 5.937, 3.024], [10.178, 1.086, 11.944], [11.458, 8.279, 11.53], [5.919, 11.942, 9.37], [7.299, 2.377, 3.053], [10.669, 3.267, 3.806], [4.161, 5.405, 6.635], [4.572, 9.007, 1.394], [2.19, 0.508, 1.198], [5.827, 8.975, 11.032]], "Ga": [[4.605, 10.523, 4.3], [12.15, 11.158, 7.87], [12.39, 1.428, 9.19], [1.223, 4.547, 5.072], [0.112, 7.757, 6.692], [13.01, 0.728, 5.483], [0.129, 6.4, 0.837], [8.164, 10.45, 4.792]], "Ge": [[9.828, 8.495, 7.142], [7.047, 12.973, 2.84], [0.999, 5.409, 8.979], [1.747, 2.844, 11.345], [1.85, 11.106, 6.646]], "S": [[1.611, 1.549, 9.549], [5.293, 12.825, 4.38], [10.022, 9.143, 5.059], [11.189, 6.796, 7.44], [11.982, 6.156, 11.895], [3.306, 10.546, 2.424], [1.299, 12.398, 12.527], [7.8, 5.881, 3.212], [11.573, 0.237, 7.203], [6.026, 12.245, 1.02], [4.917, 9.913, 9.179], [12.307, 8.184, 2.071], [8.663, 2.993, 1.347], [12.941, 10.058, 5.918], [5.722, 6.783, 10.349], [12.616, 4.708, 2.303], [12.788, 2.968, 12.399], [8.888, 11.848, 3.133], [11.459, 12.946, 10.592], [2.282, 4.2, 7.105], [0.483, 9.236, 11.705], [5.329, 4.033, 7.998], [2.434, 6.27, 0.649], [2.738, 3.753, 3.56], [11.214, 3.379, 9.005], [2.117, 0.082, 5.727]], "Se": [[7.821, 2.596, 9.361], [10.294, 10.11, 8.826], [7.799, 11.644, 6.848], [12.37, 12.728, 3.451], [0.698, 6.789, 4.629], [2.637, 4.935, 10.722], [1.775, 7.636, 8.368], [5.586, 4.817, 0.912], [7.54, 7.871, 7.487], [4.679, 12.904, 11.19], [8.833, 2.168, 4.906], [11.136, 11.072, 0.512], [1.238, 11.276, 8.912], [8.372, 12.599, 11.48], [6.452, 9.07, 3.97], [3.704, 9.117, 12.185], [4.578, 0.119, 7.783], [3.589, 9.605, 6.223], [3.343, 2.217, 0.008], [12.319, 3.109, 5.606]]}}, "structure_relaxed_by_dft": {"cubic_cell_side_angstrom": 13.03, "positions_angstrom": {"As": [[10.294, 8.627, 1.122], [7.681, 5.462, 1.546], [11.086, 1.5, 2.342], [0.24, 10.516, 0.683], [5.034, 3.909, 5.363], [3.291, 7.998, 2.219], [8.279, 6.25, 8.941], [7.253, 4.125, 7.877], [6.402, 0.512, 6.231], [6.259, 0.956, 12.155], [9.589, 3.215, 10.563], [0.058, 2.53, 1.232], [5.577, 5.99, 4.01], [10.128, 1.094, 11.989], [11.164, 8.223, 11.82], [6.361, 11.823, 9.344], [7.386, 2.76, 3.519], [10.88, 3.497, 3.833], [4.122, 5.314, 7.285], [5.193, 8.959, 0.969], [1.886, 0.738, 1.219], [6.527, 8.866, 10.79]], "Ga": [[4.701, 10.631, 4.039], [11.993, 10.882, 7.541], [12.172, 1.181, 9.181], [1.532, 4.475, 5.111], [0.068, 7.758, 6.257], [0.02, 0.758, 5.539], [0.035, 6.425, 1.039], [8.171, 10.783, 4.527]], "Ge": [[9.741, 8.314, 6.477], [6.843, 0.45, 2.817], [1.026, 5.551, 8.887], [1.501, 2.751, 11.112], [1.862, 10.958, 6.482]], "S": [[1.399, 1.364, 9.41], [5.132, 12.915, 4.289], [9.972, 9.441, 4.609], [11.155, 6.627, 6.283], [11.985, 6.181, 12.096], [3.573, 10.388, 1.933], [0.815, 12.538, 12.723], [7.858, 5.92, 3.749], [11.572, 0.097, 7.168], [5.346, 0.525, 1.191], [5.652, 9.717, 8.89], [11.754, 7.574, 2.455], [8.472, 3.26, 1.593], [12.972, 10.049, 5.558], [6.461, 6.659, 10.208], [0.677, 4.433, 2.153], [12.529, 2.947, 12.163], [8.542, 12.13, 2.727], [11.119, 12.776, 10.544], [2.18, 4.104, 7.394], [13.02, 9.556, 11.679], [5.211, 4.018, 8.798], [2.084, 7.379, 0.511], [3.226, 3.357, 4.137], [11.362, 3.309, 9.168], [2.124, 0.04, 5.888]], "Se": [[7.969, 2.196, 9.153], [10.17, 9.671, 8.395], [7.969, 11.842, 6.679], [12.423, 12.927, 3.428], [1.625, 6.775, 4.768], [2.263, 4.994, 10.806], [0.767, 7.925, 8.634], [5.325, 5.031, 1.79], [7.584, 7.365, 6.895], [4.939, 12.153, 11.28], [9.181, 2.317, 5.09], [10.937, 10.923, 1.096], [1.133, 10.698, 8.754], [8.204, 12.638, 12.064], [6.514, 9.191, 3.938], [4.357, 8.562, 11.819], [4.85, 0.106, 7.98], [3.729, 9.714, 6.004], [3.093, 2.182, 12.754], [12.515, 3.173, 5.609]]}}, "run_times": ["a learned potential's quench at 0.5 K/ps in LAMMPS, 4 melts to a run, 4 runs (400 atoms): 6,231 to 7,276 s each on 4 vCPUs (AMD EPYC).", "a learned potential's quench of 6 small cells in LAMMPS (81 atoms): 294 s on 4 vCPUs (AMD EPYC).", "r²SCAN-D3 relaxation, 6 runs (81 to 82 atoms): 102 to 262 s each on 16 vCPUs (AMD EPYC).", "r²SCAN-D3 single point, 6 runs (81 to 82 atoms): 8 to 27 s each on 16 vCPUs (AMD EPYC, Intel Xeon).", "HSE06 single point, 6 runs (81 to 82 atoms): 19 to 78 s each on 16 vCPUs (AMD EPYC, Intel Xeon)."]}